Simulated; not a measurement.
{"reaction": "Ru(EtCp)(dmpd) + SiH(NH2)3 → RuH(dmpd) + Si(NH2)3(cyclo[C(CH2CH3)CHCHCHCH])", "site": "SiH(NH2)3 stands for a hydride on nitride. The surface is silicon nitride.", "what": "Exchange. It breaks Ru–C and Si–H, and makes Ru–H and Si–C.", "abbreviations": {"dmpd": "2,4-dimethylpentadienyl, C7H11", "EtCp": "ethylcyclopentadienyl, C7H9"}, "about": "In area-selective deposition, unwanted growth often starts at a few sites or flaws of the surface that should stay bare. This is one first reaction at such a site, of a precursor, a fragment of one, an inhibitor, a co-reactant or a by-product. The second reactant is a small molecule that stands for one site of a surface, and its other groups only cap the bonds that would go on into the solid. It's free in the gas, so it lacks the solid's stiffness, crowding and neighbouring sites, and a cap that bends round and binds can set a value or a trend. Each molecule is taken as a monomer, though some dimerise, as many of Al's do. The entropies and rates are those of two free molecules, so they don't give a chance of sticking to a surface. The reaction was listed by rule, so the same pair may react faster in another way, and its molecules may never have been made. A complex may be held by a cap, and needn't be the lowest. Formulas show which atoms were joined at the start, and no multiple bonds.", "method": {"program": "PySCF 2.15.1, in Gaussian basis sets with density fitting. Elements beyond Kr have scalar-relativistic core potentials, and lighter ones no relativity.", "search": "The learned potential OrbMol-v2 searched each molecule's shapes, conformers and spins. It sought the path from random guesses with the bonds half made, and by drawing the free molecules together, and followed each saddle down on both sides. Isomers of one complex are taken to interconvert freely.", "structures": "The lowest few forms of each molecule and the lowest path's saddles were relaxed in ωB97X-D3(BJ), in def2-TZVP with def2-SVP on C and H. So were that path's intermediates, and the reactants' complex and the deepest one where the potential binds them by over 34 kJ/mol, in one whole spin. That functional also gave the harmonic vibrations (by finite differences), the dipoles, the Mayer bond orders and the Hirshfeld charges, whose free atoms are spherical, spin-restricted Hartree–Fock ones.", "energies": "Single points on those structures in def2-TZVPD, with no counterpoise correction. ωB97M-V is the main method, and each molecule has the spin that is lowest in it. Open shells are unrestricted, and so is a singlet saddle, pair's complex or molecule with a partly filled d shell, where ωB97X-D3(BJ) finds that lower. Those states were tested for stability only in that functional, from which the others start. The d⁰ molecules of Cr, Ru and Os were tested too, unless a doubt says otherwise, but are taken as open shells only where all four functionals prefer that by 8 kJ/mol or more, since exact exchange favours it. Other singlet molecules are restricted and untested. r²SCAN has no exact exchange, and usually puts barriers too low. Spin–orbit coupling is left out, but for the levels of free O, OH and halogen atoms, which are from separate first-order PBE0 runs in our DFT code.", "thermal_terms": "Ideal gases at 1 bar, of rigid rotors with unscaled harmonic vibrations, each in one conformer. The entropy of modes under about 100 cm⁻¹ is damped by Grimme's formula. All the methods share these terms.", "rates": "Transition-state theory from the free reactants over each saddle, with Eckart's tunnelling. That is in series with their meeting, as hard spheres 5 Å across, and with the products' parting, by detailed balance with such a meeting (or for a single product, with its falling apart at kT/h). They're forward rates, in the limit of high pressure, with any complex in a steady state. An error of 10 kJ/mol changes one eightfold at 300 °C. The shared entropies' error can be tenfold too, and isn't in the spread."}, "known_errors": ["Against measurements on small molecules, ωB97M-V missed three of our five marks. Its reaction enthalpies are off by 7 kJ/mol on average (8%) in 27 cases with no transition metal, which passed, and by 20 (24%) in 14 with one, which missed. Its 16 rates of abstraction are off threefold on average, which passed. Its 12 other rates are off twentyfold, and their changes between like cases by 106%, which missed. The worst are its only two of transition metals: Ti(NMe2)4 with NH3 is ten million times too slow, for no known reason, and Fe(CO)4 with H2, which changes spin, 20,000 times too fast. Its 20 activation energies are off by 7 kJ/mol (42%), which missed. In that order CCSD(T), which lacks that Ti case, is off by 6%, 16%, elevenfold, eightfold and 21%. Four more cases have no calculated rate. Nearly all the rates are of silanes and germanes, and none is of Mo, W, Ru, Rh or Ir, nor of an exchange between centres, a silylation, an addition to an oxo or a transfer of O.", "In 47 random cases with a rate, most of them small, a separate search from other random starts gave one over ten times higher in 1 (2%), by 300,000 times, and over ten times lower in 2.", "DFT refines only the potential's lowest saddle for a stage, unless that fails. ", "No site's model was checked against a measurement on a surface. So a small difference between two sites may be chance."], "molecules": {"Ru(EtCp)(dmpd)": {"spin": "singlet", "reacting_bonds": ["Ru–C 2.18 Å, order 0.47; summed over that group's 5 donor atoms, 2.23"], "charges_e": ["Ru +0.34"], "dipole_D": 1.03, "symmetry_number": 1}, "SiH(NH2)3": {"spin": "singlet", "reacting_bonds": ["Si–H 1.49 Å, order 0.95"], "charges_e": ["Si +0.42"], "dipole_D": 1.11, "symmetry_number": 1}, "RuH(dmpd)": {"spin": "singlet", "reacting_bonds": ["Ru–H 1.64 Å, order 0.88"], "charges_e": ["Ru +0.33"], "dipole_D": 3.11, "symmetry_number": 1}, "Si(NH2)3(cyclo[C(CH2CH3)CHCHCHCH])": {"spin": "singlet", "reacting_bonds": ["Si–C 1.92 Å, order 0.85"], "charges_e": ["Si +0.45"], "dipole_D": 1.06, "symmetry_number": 1}}, "reaction_enthalpy_at_298_K_kJ_mol": {"ωB97M-V": 297.2, "PW6B95-D3(BJ)": 301.9, "PBE0-D3(BJ)": 290.1, "r²SCAN-D4": 283.9, "range": "18.0 kJ/mol, 6% of their mean size", "signs": "agree"}, "of_which_zero_point_kJ_mol": -9.4, "reaction_entropy_at_298_K_J_mol_K": 33.1, "ωB97M-V_reaction_free_energy_at_1_bar_kJ_mol": {"100 °C": 285.0, "200 °C": 281.9, "300 °C": 278.7, "400 °C": 275.4}, "paths": [{"whole_spin": "singlet", "tries": 100, "path": "The lowest found. A lower one may exist.", "stages": [{"saddle_between": "the reactants' complex and the products' complex, by descents on the potential, whose saddle is like this one", "imaginary_mode_cm-1": "234i", "enthalpy_over_the_free_reactants_at_298_K_kJ_mol": {"ωB97M-V": 178.0, "PW6B95-D3(BJ)": 167.4, "PBE0-D3(BJ)": 163.7, "r²SCAN-D4": 159.7, "range": "18.3 kJ/mol, 11% of their mean size", "signs": "agree"}, "of_which_zero_point_kJ_mol": 9.0, "entropy_at_298_K_J_mol_K": -221.4, "parting": ["Ru–C 2.34 Å, order 0.40; summed over that group's 5 donor atoms, 0.67", "Si–H 1.65 Å, order 0.52"], "forming": ["Ru–H 1.71 Å, order 0.41", "Si–C 2.34 Å, order 0.51"], "other_bonds_between_the_two": ["Ru–Si 2.57 Å, order 0.34", "Ru–N 2.16 Å, order 0.40"], "charge_on_the_first_reactants_atoms_e": -0.04, "structure_Å": "Ru 0.00 0.00 0.00; C 0.61 0.84 -1.86; H -0.04 0.74 -2.74; H 1.66 0.65 -2.09; C 0.22 1.89 -0.96; C -0.93 2.81 -1.29; H -1.53 3.06 -0.40; H -1.59 2.36 -2.05; H -0.54 3.75 -1.72; C 0.79 2.01 0.35; H 0.39 2.79 1.00; C 1.64 1.02 0.96; C 2.13 -0.12 0.27; H 2.63 -0.05 -0.70; H 2.57 -0.89 0.92; C 1.89 1.16 2.45; H 1.82 0.19 2.96; H 2.91 1.54 2.60; H 1.19 1.86 2.93; C 0.06 -4.15 0.82; H 0.95 -3.53 0.99; H 0.33 -5.20 1.04; H -0.17 -4.10 -0.26; C -1.13 -3.70 1.67; H -0.91 -3.92 2.73; H -2.01 -4.31 1.42; C -1.48 -2.22 1.55; C -2.75 -1.68 1.92; H -3.71 -2.19 1.79; C -2.60 -0.39 2.42; H -3.40 0.29 2.71; C -1.21 -0.09 2.45; H -0.77 0.82 2.85; C -0.50 -1.20 1.95; H 0.54 -1.44 2.16; N -2.89 -3.02 -0.77; H -3.37 -3.35 0.04; H -2.90 -3.69 -1.52; Si -1.64 -1.83 -0.74; H -0.01 -1.63 -0.52; N -2.09 -0.14 -0.53; H -2.69 0.11 0.25; H -2.37 0.34 -1.38; N -1.21 -2.03 -2.41; H -1.83 -2.37 -3.13; H -0.36 -1.63 -2.78"}], "lowest_complexes_found": [{"what": "the products' complex", "enthalpy_over_the_free_reactants_at_298_K_kJ_mol": {"ωB97M-V": 74.7, "PW6B95-D3(BJ)": 88.7, "PBE0-D3(BJ)": 63.5, "r²SCAN-D4": 55.9, "range": "32.8 kJ/mol, 46% of their mean size", "signs": "agree"}, "entropy_at_298_K_J_mol_K": -213.9, "parting": ["Ru–C 2.15 Å, order 0.64; summed over that group's 5 donor atoms, 1.31", "Si–H 2.68 Å, order 0.03"], "forming": ["Ru–H 1.59 Å, order 0.78", "Si–C 1.87 Å, order 0.95"], "other_bonds_between_the_two": ["Ru–N 2.17 Å, order 0.42"], "charge_on_the_first_reactants_atoms_e": -0.13}]}], "rates": {"°C": [100, 200, 300, 400], "log10_rate_constant_cm3_per_molecule_and_s": {"ωB97M-V": [-49.5, -40.7, -35.0, -31.5], "PW6B95-D3(BJ)": [-50.2, -41.2, -35.4, -31.3], "PBE0-D3(BJ)": [-48.5, -39.9, -34.3, -30.6], "r²SCAN-D4": [-47.7, -39.2, -33.7, -30.2], "range": [2.5, 2.0, 1.7, 1.3]}, "ωB97M-V_log10_chance_per_collision": [-40.0, -31.2, -25.5, -22.1], "ωB97M-V_limited_at_300_°C_by": "the products' parting, so this is only a ceiling, and the need to line up can make the real rate far lower", "ωB97M-V_tunnelling_factor_at_the_highest_saddle": [1.0, 1.0, 1.0, 1.0]}, "doubts": ["Some of these results are doubtful; see the notes after them."], "notes_on_the_results": {"doubts": ["The highest saddle is also held by another of the model's groups (Ru–N 2.16 Å, order 0.40). Unless that is a neighbouring group of the site itself, a surface may not offer it, so the saddle may lie too low."]}, "run_times": ["search over shapes, conformers and spins, with the learned potential OrbMol-v2, 2 runs (26 to 35 atoms): 158 to 311 s each on 16 vCPUs (AMD EPYC).", "ωB97X-D3(BJ) relaxations and vibrations, and single points in four functionals, in PySCF, 2 runs (26 to 35 atoms): 1,603 to 7,988 s each on 16 vCPUs (AMD EPYC).", "search over shapes, conformers and spins, with the learned potential OrbMol-v2, 2 runs (11 to 20 atoms): 30 to 119 s each on 4 vCPUs (AMD EPYC).", "ωB97X-D3(BJ) relaxations and vibrations, and single points in four functionals, in PySCF, 2 runs (11 to 20 atoms): 147 to 1,868 s each on 8 vCPUs (AMD EPYC, Intel Xeon).", "search for a reaction's path, with the learned potential OrbMol-v2 (46 atoms): 3,742 s on 16 vCPUs (AMD EPYC).", "ωB97X-D3(BJ) saddle search and vibrations, and single points in four functionals, in PySCF (46 atoms): 9,237 s on 32 vCPUs (AMD EPYC).", "ωB97X-D3(BJ) relaxation of a complex, its vibrations, and single points in four functionals, in PySCF (46 atoms): 17,164 s on 32 vCPUs (AMD EPYC)."]}